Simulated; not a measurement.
{"formula": "CaHgP2O7", "space_group": "P-1", "property": "band gap", "method": {"name": "HSE06, without phonons or spin–orbit coupling, but for the values that name the coupling", "program": "dft", "known_error": "In our tests on 150 semiconductors to which it gave 1 to 4 eV, HSE06 missed the measured gap by 0.3 eV on average, and was up to about 1 eV too narrow in ionic ones."}, "notes": ["The change that spin–orbit coupling makes to the gap is from HSE06 made self-consistent with it.", "Coordinates of k are in the reciprocal axes of the conventional cell."], "structure": {"cell": {"a": 6.567, "b": 6.655, "c": 6.782, "alpha": 85.32, "beta": 88.08, "gamma": 66.48}, "sites": [["Ca", "2i", 0.206, 0.2547, 0.3874], ["Hg", "2i", 0.2382, 0.8871, 0.859], ["P", "2i", 0.2857, 0.7572, 0.3623], ["P", "2i", 0.302, 0.3688, 0.8721], ["O", "2i", 0.1245, 0.6018, 0.8684], ["O", "2i", 0.1501, 0.955, 0.2191], ["O", "2i", 0.1626, 0.6192, 0.4414], ["O", "2i", 0.244, 0.2199, 0.7474], ["O", "2i", 0.3811, 0.8483, 0.5187], ["O", "2i", 0.3807, 0.2636, 0.0788], ["O", "2i", 0.4868, 0.5989, 0.2348]], "relaxed_in": "r²SCAN", "starting_structure": "a guess, made by putting other elements into another crystal's structure, and relaxing or resizing it with learned potentials"}, "values": {"band_gap_eV": 4.0, "gap_type": "indirect", "valence_top_at": "zone-boundary point k = (0, 0.5, 0.5)", "conduction_bottom_at": "Γ", "least_direct_gap_eV": 4.4, "least_direct_gap_at": "Γ", "band_gap_with_spin_orbit_eV": 3.97, "least_direct_gap_with_spin_orbit_eV": 4.38}, "ground_state": {"method": "r²SCAN", "program": "dft", "energy_above_hull_meV_per_atom": 0, "band_gap_eV": 2.82, "band_gap_with_spin_orbit_eV": 2.8, "magnetic_order": "none"}, "run_times": {"this_property": ["HSE06 single point with band energies, 2 runs (22 atoms): 12 s (3×3×3 k-mesh, bands at 1 k-point) and 20 s (48 k-points, bands at 4 k-points) on 16 vCPUs (AMD EPYC).", "HSE06+SOC single point with band energies (22 atoms, 3×3×3 k-mesh, bands at 1 k-point): 2.0 min on 32 vCPUs (Intel Xeon).", "Together these used 73 vCPU-minutes."]}}